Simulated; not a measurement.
{"title": "Electromigration barriers: the Rh adatom on Rh2Si(001)", "crystal": {"formula": "Rh2Si", "structure": "space group Pnma", "space group": "Pnma (62)"}, "face": "An ideal cut, bare and relaxed, with no search for a reconstruction or segregation. It has Rh outermost. Of this plane's 6 ideal cuts it's the lowest in r²SCAN, at the exact composition. Those cuts are all between whole layers. A face with only part of its top layer wasn't among them, and can be lower.", "method": "Plane-wave PAW DFT, in a periodic supercell at 0 K, from structures that a learned potential proposed.", "no_result": "The clean face's cell of 90 atoms has an unstable vibration in r²SCAN, of 0.8i THz, so at 0 K it would distort, and its defects' energies aren't given. That is with 0.25 eV of smearing and k-points up to 0.26 Å⁻¹ apart. A slight instability can be an error of those or of the functional, and warmth can steady a real one.", "run_times": ["r²SCAN relaxation of the crystal, and its stresses in each functional, in the DFT code (12 atoms): 176 s on 16 vCPUs (AMD EPYC).", "r²SCAN relaxation of the clean face in the DFT code (15 atoms): 18 s on 16 vCPUs (AMD EPYC).", "r²SCAN relaxation (90 atoms): 77 s on 16 vCPUs (Intel Xeon).", "r²SCAN single point, with a search for lower electronic states, in the DFT code, 2 runs (90 to 91 atoms): 738 to 3,123 s each on 16 vCPUs (AMD EPYC, Intel Xeon).", "PBEsol single point, with a search for lower electronic states, in the DFT code, 7 runs (90 to 91 atoms): 234 to 400 s each on 16 vCPUs (AMD EPYC, Intel Xeon).", "RPBE single point, with a search for lower electronic states, in the DFT code, 7 runs (90 to 91 atoms): 233 to 413 s each on 16 vCPUs (AMD EPYC, Intel Xeon).", "r²SCAN vibrations in the DFT code (90 atoms): 4,115 s on 16 vCPUs (Intel Xeon).", "search for forms and paths on a learned potential (91 atoms): 969 s on 16 vCPUs (AMD EPYC).", "r²SCAN single points on proposed structures in the DFT code, 4 runs (91 atoms): 87 to 994 s each on 16 vCPUs (AMD EPYC, Intel Xeon).", "r²SCAN relaxation, 3 runs (91 atoms): 10 to 11 s each on one H100.", "r²SCAN climbing-image elastic band in the DFT code, 3 runs (91 atoms): 47 to 64 s each on one H100."]}